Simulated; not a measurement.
{"formula": "Ir3Bi2S2", "space_group": "C2/m", "property": "plasma frequency and Fermi velocity", "method": {"name": "r²SCAN", "program": "The DFT code and BoltzTraP2 26.3.1", "known_error": "In our tests on 28 metals, its plasma frequencies missed the measured ones by 13% in the median and were mostly too high, most of all in the magnets Fe and FeSn, at 1.7 and 2.6 times the measured."}, "notes": ["BoltzTraP2 interpolated the bands from 553 irreducible k-points. The sums over the Fermi surface are at 300 K, without spin–orbit coupling. The plasma frequency is Drude's, unscreened. All electrons are taken to have one mean free path λ, which isn't calculated. Correlations that make electrons heavier are left out."], "values": {"plasma_frequency_eV": 2.63, "rms_fermi_velocity_1e5_m_per_s": 4.21, "resistivity_times_mean_free_path_1e-16_ohm_m2": 32.8, "lowest_plasma_frequency_eV": 2.35, "highest_plasma_frequency_eV": 3.05, "resistivity_times_mean_free_path_along_best_axis_1e-16_ohm_m2": 27.8, "resistivity_times_mean_free_path_along_worst_axis_1e-16_ohm_m2": 37.6}, "structure": {"cell": {"a": 11.371, "b": 8.464, "c": 8.171, "beta": 131.71}, "sites": [["Ir", "4e", 0.25, 0.25, 0], ["Ir", "4g", 0, 0.2469, 0], ["Ir", "4i", 0.2222, 0, 0.2019], ["Bi", "4i", 0.0051, 0, 0.7482], ["Bi", "4i", 0.5085, 0, 0.7678], ["S", "8j", 0.23, 0.2377, 0.6985]], "relaxed_in": "r²SCAN", "starting_structure": "a guess, made by putting other elements into another crystal's structure, and relaxing or resizing it with learned potentials"}, "ground_state": {"method": "r²SCAN", "program": "dft", "energy_above_hull_meV_per_atom": 126, "magnetic_order": "none"}, "notes_on_the_results": {"notes": ["The plasma frequency is 3.05 eV at 7° from a, 2.44 at 7° from the normal to the ab plane and 2.35 along b, with a root mean square of 2.63. On their own k-mesh, these sums have 0.31 states per eV and atom at the Fermi level.", "The resistivity times λ is 27.8 × 10⁻¹⁶ Ω m² at 18° from a, 34.7 along b and 37.6 at 18° from the normal to the ab plane, with a harmonic mean of 32.8."]}, "run_times": {"this_property": ["r²SCAN single point with band energies, 5 runs (14 atoms, 180 k-points): from 19 s (bands at 204 k-points) to 62 s (bands at 553 k-points) on 16 vCPUs (Intel Xeon), summing to 2.8 min.", "BoltzTraP2, band interpolation and Boltzmann transport, 3 runs (14 atoms): from 3 s (5 bands, 78 irreducible k-points) to 4 s (4 bands, 553 irreducible k-points) on 4 vCPUs (Intel Xeon), summing to 11 s.", "Together these used 46 vCPU-minutes."]}}